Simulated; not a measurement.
{"reaction": "IrCl3 + HCl → IrHCl4", "what": "Oxidative addition in the gas: the metal inserts into the Cl–H bond of HCl.", "about": "One reaction of two uncharged molecules in the gas. The first is a precursor for atomic layer or chemical vapour deposition, a fragment of one or the product of its earlier exchanges, and the other a co-reactant, etchant, by-product or radical that it may meet. Such reactions run where doses overlap, and are only analogues of those on a surface. The reaction was listed by rule, so the same pair may react faster in another way, and its molecules may never have been made. Each is taken as a monomer, though some, such as BH3 and many of Al's, dimerise. Formulas show which atoms are joined, and no multiple bonds.", "method": {"program": "PySCF 2.15.1, in Gaussian basis sets with density fitting. Elements beyond Kr have scalar-relativistic core potentials, and lighter ones no relativity.", "search": "The learned potential OrbMol-v2 searched each molecule's shapes, conformers and spins. It sought the path from random guesses with the bonds half made, and by drawing the free molecules together, and followed each saddle down on both sides. Isomers of one complex are taken to interconvert freely.", "structures": "The lowest few forms of each molecule and the lowest path's saddles were relaxed in ωB97X-D3(BJ), in def2-TZVP with def2-SVP on C and H. So were that path's intermediates, and the reactants' complex and the deepest one where the potential binds them by over 34 kJ/mol, in one whole spin. That functional also gave the harmonic vibrations (by finite differences), the dipoles, the Mayer bond orders and the Hirshfeld charges, whose free atoms are spherical, spin-restricted Hartree–Fock ones.", "energies": "Single points on those structures in def2-TZVPD, with no counterpoise correction. ωB97M-V is the main method, and each molecule has the spin that is lowest in it. Open shells are unrestricted, and so is a singlet saddle, pair's complex or molecule with a partly filled d shell, where ωB97X-D3(BJ) finds that lower. Those states were tested for stability only in that functional, from which the others start. The d⁰ molecules of Cr, Ru and Os were tested too, unless a doubt says otherwise, but are taken as open shells only where all four functionals prefer that by 8 kJ/mol or more, since exact exchange favours it. Other singlet molecules are restricted and untested. r²SCAN has no exact exchange, and usually puts barriers too low. Spin–orbit coupling is left out, but for the levels of free O, OH and halogen atoms, which are from separate first-order PBE0 runs in our DFT code.", "CCSD(T)": "On restricted Hartree–Fock orbitals with a frozen core, in def2-TZVPP, plus MP2's change on going to def2-QZVPP. It isn't extrapolated to a complete basis. Transition metals' outer s and p shells, and the d shells of Ga to Br and In to I, are correlated in these valence bases with no counterpoise correction, which overbinds their saddles and complexes (by up to 26 kJ/mol, or 39%, in a few tests in MP2).", "thermal_terms": "Ideal gases at 1 bar, of rigid rotors with unscaled harmonic vibrations, each in one conformer. The entropy of modes under about 100 cm⁻¹ is damped by Grimme's formula. All the methods share these terms.", "rates": "Transition-state theory from the free reactants over each saddle, with Eckart's tunnelling. That is in series with their meeting, as hard spheres 5 Å across, and with the products' parting, by detailed balance with such a meeting (or for a single product, with its falling apart at kT/h). They're forward rates, in the limit of high pressure, with any complex in a steady state. An error of 10 kJ/mol changes one eightfold at 300 °C. The shared entropies' error can be tenfold too, and isn't in the spread."}, "known_errors": ["Against measurements on small molecules, ωB97M-V missed three of our five marks. Its reaction enthalpies are off by 7 kJ/mol on average (8%) in 27 cases with no transition metal, which passed, and by 20 (24%) in 14 with one, which missed. Its 16 rates of abstraction are off threefold on average, which passed. Its 12 other rates are off twentyfold, and their changes between like cases by 106%, which missed. The worst are its only two of transition metals: Ti(NMe2)4 with NH3 is ten million times too slow, for no known reason, and Fe(CO)4 with H2, which changes spin, 20,000 times too fast. Its 20 activation energies are off by 7 kJ/mol (42%), which missed. In that order CCSD(T), which lacks that Ti case, is off by 6%, 16%, elevenfold, eightfold and 21%. Four more cases have no calculated rate. Nearly all the rates are of silanes and germanes, and none is of Mo, W, Ru, Rh or Ir, nor of an exchange between centres, a silylation, an addition to an oxo or a transfer of O.", "In 47 random cases with a rate, most of them small, a separate search from other random starts gave one over ten times higher in 1 (2%), by 300,000 times, and over ten times lower in 2.", "DFT refines only the potential's lowest saddle for a stage, unless that fails. "], "molecules": {"IrCl3": {"spin": "triplet", "other_spins_over_it_kJ_mol": {"singlet": {"ωB97M-V": 14.1, "PW6B95-D3(BJ)": 18.3, "PBE0-D3(BJ)": 24.4, "r²SCAN-D4": 32.8}}, "charges_e": ["Ir +0.28"], "dipole_D": 1.08, "symmetry_number": 2}, "HCl": {"spin": "singlet", "reacting_bonds": ["Cl–H 1.28 Å, order 0.99"], "charges_e": ["Cl -0.13"], "dipole_D": 1.26, "symmetry_number": 1}, "IrHCl4": {"spin": "triplet", "other_spins_over_it_kJ_mol": {"singlet, as one determinant that mixes spins (⟨S²⟩ is 1.01 in ωB97M-V), so the pure spin's gap can be twice this": {"ωB97M-V": 21.1, "PW6B95-D3(BJ)": 16.7, "PBE0-D3(BJ)": 17.7, "r²SCAN-D4": 19.8}}, "reacting_bonds": ["Ir–Cl 2.27 Å, order 0.92", "Ir–H 1.53 Å, order 0.92"], "charges_e": ["Ir +0.38"], "dipole_D": 0.36, "symmetry_number": 2}}, "the_parted_bond_in_the_product": "Cl–H 2.75 Å, order 0.03", "reaction_enthalpy_at_298_K_kJ_mol": {"ωB97M-V": -8.3, "PW6B95-D3(BJ)": -29.6, "PBE0-D3(BJ)": -40.4, "r²SCAN-D4": -70.0, "CCSD(T)": -23.8, "range": "61.7 kJ/mol, 179% of their mean size", "signs": "agree"}, "of_which_zero_point_kJ_mol": 6.9, "reaction_entropy_at_298_K_J_mol_K": -149.9, "ωB97M-V_reaction_free_energy_at_1_bar_kJ_mol": {"100 °C": 47.7, "200 °C": 62.6, "300 °C": 77.3, "400 °C": 91.9}, "paths": [{"whole_spin": "triplet", "tries": 192, "path": "The lowest found. A lower one may exist.", "stages": [{"saddle_between": "the reactants' complex and the product, by descents in DFT", "imaginary_mode_cm-1": "750i", "enthalpy_over_the_free_reactants_at_298_K_kJ_mol": {"ωB97M-V": 14.5, "PW6B95-D3(BJ)": -4.3, "PBE0-D3(BJ)": -15.7, "r²SCAN-D4": -40.3, "CCSD(T)": -4.3, "range": "54.8 kJ/mol, 346% of their mean size", "signs": "differ"}, "of_which_zero_point_kJ_mol": 1.3, "entropy_at_298_K_J_mol_K": -147.7, "parting": ["Cl–H 1.73 Å, order 0.33"], "forming": ["Ir–Cl 2.36 Å, order 0.70", "Ir–H 1.62 Å, order 0.65"], "charge_on_the_first_reactants_atoms_e": 0.0, "spin_on_them": 2.01, "structure_Å": "Ir 0.00 0.00 0.00; Cl 0.10 -1.97 0.99; Cl 0.02 2.01 -0.89; Cl -2.10 -0.36 -0.67; Cl 2.19 0.40 0.77; H 1.45 -0.28 -0.65"}], "lowest_complexes_found": [{"what": "the reactants' complex", "enthalpy_over_the_free_reactants_at_298_K_kJ_mol": {"ωB97M-V": -64.6, "PW6B95-D3(BJ)": -54.6, "PBE0-D3(BJ)": -58.9, "r²SCAN-D4": -55.5, "range": "10.0 kJ/mol, 17% of their mean size", "signs": "agree"}, "entropy_at_298_K_J_mol_K": -135.3, "parting": ["Cl–H 1.30 Å, order 0.90"], "forming": ["Ir–Cl 2.39 Å, order 0.49", "Ir–H 2.78 Å, order 0.00"], "charge_on_the_first_reactants_atoms_e": -0.28, "spin_on_them": 1.96}]}], "rates": {"°C": [100, 200, 300, 400], "log10_rate_constant_cm3_per_molecule_and_s": {"ωB97M-V": [-16.0, -15.4, -15.0, -14.7], "PW6B95-D3(BJ)": [-13.5, -13.4, -13.4, -13.3], "PBE0-D3(BJ)": [-11.9, -12.2, -12.3, -12.4], "r²SCAN-D4": [-9.5, -9.7, -10.1, -10.5], "CCSD(T)": [-13.5, -13.4, -13.4, -13.3], "range": [6.5, 5.7, 4.9, 4.2]}, "ωB97M-V_log10_chance_per_collision": [-6.6, -6.1, -5.7, -5.4], "ωB97M-V_limited_at_300_°C_by": "a saddle", "ωB97M-V_tunnelling_factor_at_the_highest_saddle": [1.5, 1.3, 1.2, 1.1]}, "doubts": ["A single product has to lose its energy in collisions, so at a reactor's low pressure the rate can be far lower, or the product may fall apart in another way.", "An open 5d shell has strong spin–orbit coupling, which is left out, and can move these energies by tens of kJ/mol."], "run_times": ["search over shapes, conformers and spins, with the learned potential OrbMol-v2, 3 runs (2 to 6 atoms): 10 to 43 s each on 4 vCPUs (AMD EPYC, Intel Xeon).", "ωB97X-D3(BJ) relaxations and vibrations, and single points in four functionals, in PySCF, 2 runs (4 to 6 atoms): 2,136 to 4,301 s each on 16 vCPUs (AMD EPYC).", "ωB97X-D3(BJ) relaxations and vibrations, and single points in four functionals, in PySCF (2 atoms): 8 s on 4 vCPUs (AMD EPYC).", "search for a reaction's path, with the learned potential OrbMol-v2, 2 runs (6 atoms): 101 to 107 s each on 16 vCPUs (AMD EPYC, Intel Xeon).", "ωB97X-D3(BJ) saddle search and vibrations, and single points in four functionals, in PySCF (6 atoms): 1,372 s on 8 vCPUs (AMD EPYC).", "ωB97X-D3(BJ) relaxation of a complex, its vibrations, and single points in four functionals, in PySCF (6 atoms): 864 s on 8 vCPUs (AMD EPYC).", "CCSD(T) in a triple-zeta basis, and MP2 in that and a quadruple-zeta one, in PySCF, 2 runs (6 atoms): 1,763 to 3,156 s each on 16 vCPUs (AMD EPYC).", "CCSD(T) in a triple-zeta basis, and MP2 in that and a quadruple-zeta one, in PySCF (4 atoms): 628 s on 8 vCPUs (AMD EPYC).", "CCSD(T) in a triple-zeta basis, and MP2 in that and a quadruple-zeta one, in PySCF (2 atoms): 4 s on 4 vCPUs (AMD EPYC)."]}